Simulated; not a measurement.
{"series": "Interstitials diffusing along the Σ5 (210)[001] symmetric tilt boundary of Si (diamond)", "what_changes": "the moving element or its charge", "about": "These values are gathered from the members' own records, and the series may have further members that aren't given here. A pair of members is compared in the methods that have both. The methods disagree on it if two put it in opposite orders, each by more than any stated margin, and it's otherwise too close to tell if one is within that margin. Signs are counted likewise. A percentage is null where the mean size is within the margin. Agreement between methods doesn't show that they're right.", "quantities": [{"quantity": "migration barrier in the easiest direction, in eV", "methods_and_checks": ["r²SCAN forms and saddles in the DFT code, from a learned potential's search, with the other methods as single points on those structures, scaled to their own lattices. They're at 0 K, with one defect in a small periodic cell. Each migration barrier counts from the lowest state in its own cell, so a boundary that binds the mover can have a higher one than the crystal and still carry more. A migration barrier leaves out the cost of forming the defect. A charged cell has no correction for its images. DD-PBE0 is a dielectric-dependent hybrid, whose share of exact exchange, 0.085, is one over r²SCAN's electronic permittivity of the host. Too few measurements could be compared to pass or fail our migration barriers in semiconductors. The mean error of r²SCAN was 1.39 eV for 5 activation energies of guests in polycrystalline Si, two of them of one guest (51% of their size, with 4 of ours too low). A dopant's measured one includes the cost of forming the defect that carries it, which a migration barrier doesn't. Counted instead from the dopant on its site, as we did only afterwards, As's two values are 30 and 33% too low."], "members": [{"member": "H as an interstitial, at charge +1", "r²SCAN": 0.66, "HSE06": 0.67, "DD-PBE0": 0.62, "PBEsol": 0.47}, {"member": "H as an interstitial, at charge -1", "note": "For H as an interstitial, at the boundary: in PBEsol, its highest point along [001] has a filled level above the crystal's conduction edge, so the defect's own charge there may not be the cell's.", "r²SCAN": 0.74, "HSE06": 0.78, "DD-PBE0": 0.73, "PBEsol": 0.65}, {"member": "H as an interstitial, at charge 0", "note": "For H as an interstitial, at the boundary: in PBEsol, its lowest form has a filled level above the crystal's conduction edge, so the defect's own charge there may not be the cell's.", "r²SCAN": 0.38, "HSE06": 0.35, "DD-PBE0": 0.35, "PBEsol": 0.27}, {"member": "B as an interstitial, or on a site beside an interstitial Si atom, at charge +1", "r²SCAN": 0.92, "HSE06": 1.0, "DD-PBE0": 1.01, "PBEsol": 1.34}, {"member": "B as an interstitial, or on a site beside an interstitial Si atom, at charge 0", "note": "For B as an interstitial, or on a site beside an interstitial Si atom, at the boundary: in DD-PBE0, the program doubts its electronic state at its lowest form.", "r²SCAN": 1.06, "HSE06": 1.06, "DD-PBE0": 1.02, "PBEsol": 1.09}, {"member": "C as an interstitial, or on a site beside an interstitial Si atom, at charge 0", "r²SCAN": 1.35, "HSE06": 1.41, "DD-PBE0": 1.26, "PBEsol": 1.12}, {"member": "N as an interstitial, or on a site beside an interstitial Si atom, at charge 0", "r²SCAN": 1.53, "HSE06": 1.63, "DD-PBE0": 1.48, "PBEsol": 1.41}, {"member": "O as an interstitial, at charge 0", "r²SCAN": 3.0, "HSE06": 3.13, "DD-PBE0": 2.84, "PBEsol": 2.43}, {"member": "F as an interstitial, at charge 0", "r²SCAN": 0.45, "HSE06": 0.5, "DD-PBE0": 0.42, "PBEsol": 0.38}, {"member": "Al as an interstitial, or on a site beside an interstitial Si atom, at charge +1", "r²SCAN": 0.6, "HSE06": 0.61, "DD-PBE0": 0.59, "PBEsol": 0.56}, {"member": "Fe as an interstitial, at charge +1", "r²SCAN": 0.46, "HSE06": 0.42, "DD-PBE0": 0.46, "PBEsol": 0.65}, {"member": "Ni as an interstitial, at charge 0", "r²SCAN": 0.39, "HSE06": 0.36, "DD-PBE0": 0.36, "PBEsol": 0.34}, {"member": "Cu as an interstitial, at charge +1", "r²SCAN": 0.38, "HSE06": 0.38, "DD-PBE0": 0.37, "PBEsol": 0.36}, {"member": "Ge as an interstitial, or on a site beside an interstitial Si atom, at charge 0", "r²SCAN": 0.78, "HSE06": 0.83, "DD-PBE0": 0.76, "PBEsol": 0.67}, {"member": "As as an interstitial, or on a site beside an interstitial Si atom, at charge 0", "note": "For As as an interstitial, or on a site beside an interstitial Si atom, at the boundary: in r²SCAN and PBEsol, its highest point along [001] has a filled level above the crystal's conduction edge, so the defect's own charge there may not be the cell's. For As as an interstitial, or on a site beside an interstitial Si atom, at the boundary: in DD-PBE0, the program doubts its electronic state at its highest point along [001].", "r²SCAN": 0.92, "HSE06": 0.99, "DD-PBE0": 0.82, "PBEsol": 0.48}], "agreement": {"margin": 0.05, "all methods": {"on_each_member's_sign": {"agree": 15, "disagree": 0}, "on_each_pair's_order": {"agree": 83, "disagree": 10, "too_close_to_tell": 12}}, "HSE06 against r²SCAN": {"on_each_member's_sign": {"agree": 15, "disagree": 0}, "on_each_pair's_order": {"agree": 98, "disagree": 0, "too_close_to_tell": 7}, "mean_difference": 0.0333, "mean_absolute_difference_as_percent_of_the_mean_size": 5.1, "mean_absolute_difference_in_changes_between_members_as_percent_of_their_mean_size": 9.0}, "DD-PBE0 against r²SCAN": {"on_each_member's_sign": {"agree": 15, "disagree": 0}, "on_each_pair's_order": {"agree": 96, "disagree": 0, "too_close_to_tell": 9}, "mean_difference": -0.0353, "mean_absolute_difference_as_percent_of_the_mean_size": 5.2, "mean_absolute_difference_in_changes_between_members_as_percent_of_their_mean_size": 8.8}, "PBEsol against r²SCAN": {"on_each_member's_sign": {"agree": 15, "disagree": 0}, "on_each_pair's_order": {"agree": 84, "disagree": 9, "too_close_to_tell": 12}, "mean_difference": -0.0933, "mean_absolute_difference_as_percent_of_the_mean_size": 19.7, "mean_absolute_difference_in_changes_between_members_as_percent_of_their_mean_size": 37.8}}}, {"quantity": "migration barrier in the easiest direction less the perfect crystal's, in eV", "methods_and_checks": ["r²SCAN forms and saddles in the DFT code, from a learned potential's search, with the other methods as single points on those structures, scaled to their own lattices. They're at 0 K, with one defect in a small periodic cell. Each migration barrier counts from the lowest state in its own cell, so a boundary that binds the mover can have a higher one than the crystal and still carry more. A migration barrier leaves out the cost of forming the defect. A charged cell has no correction for its images. DD-PBE0 is a dielectric-dependent hybrid, whose share of exact exchange, 0.085, is one over r²SCAN's electronic permittivity of the host. Too few measurements could be compared to pass or fail our migration barriers in semiconductors. The mean error of r²SCAN was 1.39 eV for 5 activation energies of guests in polycrystalline Si, two of them of one guest (51% of their size, with 4 of ours too low). A dopant's measured one includes the cost of forming the defect that carries it, which a migration barrier doesn't. Counted instead from the dopant on its site, as we did only afterwards, As's two values are 30 and 33% too low."], "members": [{"member": "H as an interstitial, at charge +1", "r²SCAN": 0.18, "HSE06": 0.17, "DD-PBE0": 0.16, "PBEsol": 0.16}, {"member": "H as an interstitial, at charge -1", "note": "For H as an interstitial, at the boundary: in PBEsol, its highest point along [001] has a filled level above the crystal's conduction edge, so the defect's own charge there may not be the cell's.", "r²SCAN": 0.33, "HSE06": 0.32, "DD-PBE0": 0.31, "PBEsol": 0.31}, {"member": "H as an interstitial, at charge 0", "note": "For H as an interstitial, at the boundary: in PBEsol, its lowest form has a filled level above the crystal's conduction edge, so the defect's own charge there may not be the cell's. For H as an interstitial, in the perfect crystal: in PBEsol, its lowest form has a filled level above the crystal's conduction edge, so the defect's own charge there may not be the cell's. For H as an interstitial, in the perfect crystal: in r²SCAN and PBEsol, its highest point in any direction has a filled level above the crystal's conduction edge, so the defect's own charge there may not be the cell's.", "r²SCAN": -0.01, "HSE06": -0.05, "DD-PBE0": -0.04, "PBEsol": 0.04}, {"member": "B as an interstitial, or on a site beside an interstitial Si atom, at charge +1", "r²SCAN": 0.19, "HSE06": 0.24, "DD-PBE0": 0.19, "PBEsol": 0.21}, {"member": "B as an interstitial, or on a site beside an interstitial Si atom, at charge 0", "note": "For B as an interstitial, or on a site beside an interstitial Si atom, at the boundary: in DD-PBE0, the program doubts its electronic state at its lowest form. For B as an interstitial, or on a site beside an interstitial Si atom, in the perfect crystal: in r²SCAN, HSE06, DD-PBE0 and PBEsol, its lowest form has a filled level above the crystal's conduction edge, so the defect's own charge there may not be the cell's. For B as an interstitial, or on a site beside an interstitial Si atom, in the perfect crystal: in DD-PBE0, the program doubts its electronic state at its lowest form.", "r²SCAN": 0.79, "HSE06": 0.75, "DD-PBE0": 0.63, "PBEsol": 0.36}, {"member": "C as an interstitial, or on a site beside an interstitial Si atom, at charge 0", "r²SCAN": 0.69, "HSE06": 0.68, "DD-PBE0": 0.64, "PBEsol": 0.67}, {"member": "N as an interstitial, or on a site beside an interstitial Si atom, at charge 0", "r²SCAN": 0.98, "HSE06": 0.99, "DD-PBE0": 0.93, "PBEsol": 0.81}, {"member": "F as an interstitial, at charge 0", "note": "For F as an interstitial, in the perfect crystal: in r²SCAN, HSE06, DD-PBE0 and PBEsol, its lowest form has a filled level above the crystal's conduction edge, so the defect's own charge there may not be the cell's. For F as an interstitial, in the perfect crystal: in DD-PBE0, the program doubts its electronic state at its lowest form.", "r²SCAN": -0.32, "HSE06": -0.28, "DD-PBE0": -0.3, "PBEsol": -0.43}, {"member": "Al as an interstitial, or on a site beside an interstitial Si atom, at charge +1", "note": "For Al as an interstitial, or on a site beside an interstitial Si atom, in the perfect crystal: the final single point at its highest point in any direction is magnetic, which lowers it by 0.11 eV in r²SCAN, and it wasn't relaxed in that state.", "r²SCAN": -0.6, "HSE06": -0.6, "DD-PBE0": -0.62, "PBEsol": -0.61}, {"member": "Fe as an interstitial, at charge +1", "r²SCAN": -0.14, "HSE06": -0.22, "DD-PBE0": -0.14, "PBEsol": -0.01}, {"member": "Ni as an interstitial, at charge 0", "r²SCAN": 0.27, "HSE06": 0.22, "DD-PBE0": 0.26, "PBEsol": 0.29}, {"member": "Cu as an interstitial, at charge +1", "r²SCAN": 0.32, "HSE06": 0.22, "DD-PBE0": 0.24, "PBEsol": 0.22}, {"member": "Ge as an interstitial, or on a site beside an interstitial Si atom, at charge 0", "r²SCAN": 0.32, "HSE06": 0.15, "DD-PBE0": 0.21, "PBEsol": 0.17}, {"member": "As as an interstitial, or on a site beside an interstitial Si atom, at charge 0", "note": "For As as an interstitial, or on a site beside an interstitial Si atom, at the boundary: in r²SCAN and PBEsol, its highest point along [001] has a filled level above the crystal's conduction edge, so the defect's own charge there may not be the cell's. For As as an interstitial, or on a site beside an interstitial Si atom, at the boundary: in DD-PBE0, the program doubts its electronic state at its highest point along [001].", "r²SCAN": 0.76, "HSE06": 0.81, "DD-PBE0": 0.61, "PBEsol": 0.24}], "agreement": {"margin": 0.05, "all methods": {"on_each_member's_sign": {"agree": 12, "disagree": 0, "too_close_to_tell": 2}, "on_each_pair's_order": {"agree": 69, "disagree": 5, "too_close_to_tell": 17}}, "HSE06 against r²SCAN": {"on_each_member's_sign": {"agree": 13, "disagree": 0, "too_close_to_tell": 1}, "on_each_pair's_order": {"agree": 78, "disagree": 1, "too_close_to_tell": 12}, "mean_difference": -0.0257, "mean_absolute_difference_as_percent_of_the_mean_size": 11.2, "mean_absolute_difference_in_changes_between_members_as_percent_of_their_mean_size": 13.4}, "DD-PBE0 against r²SCAN": {"on_each_member's_sign": {"agree": 13, "disagree": 0, "too_close_to_tell": 1}, "on_each_pair's_order": {"agree": 78, "disagree": 0, "too_close_to_tell": 13}, "mean_difference": -0.0486, "mean_absolute_difference_as_percent_of_the_mean_size": 12.2, "mean_absolute_difference_in_changes_between_members_as_percent_of_their_mean_size": 12.2}, "PBEsol against r²SCAN": {"on_each_member's_sign": {"agree": 12, "disagree": 0, "too_close_to_tell": 2}, "on_each_pair's_order": {"agree": 72, "disagree": 3, "too_close_to_tell": 16}, "mean_difference": -0.095, "mean_absolute_difference_as_percent_of_the_mean_size": 30.0, "mean_absolute_difference_in_changes_between_members_as_percent_of_their_mean_size": 37.0}}}, {"quantity": "segregation energy of the lowest state, in eV (negative where it's bound)", "methods_and_checks": ["r²SCAN forms and saddles in the DFT code, from a learned potential's search, with the other methods as single points on those structures, scaled to their own lattices. They're at 0 K, with one defect in a small periodic cell. Each migration barrier counts from the lowest state in its own cell, so a boundary that binds the mover can have a higher one than the crystal and still carry more. A migration barrier leaves out the cost of forming the defect. A charged cell has no correction for its images. DD-PBE0 is a dielectric-dependent hybrid, whose share of exact exchange, 0.085, is one over r²SCAN's electronic permittivity of the host. Too few measurements could be compared to pass or fail our migration barriers in semiconductors. The mean error of r²SCAN was 1.39 eV for 5 activation energies of guests in polycrystalline Si, two of them of one guest (51% of their size, with 4 of ours too low). A dopant's measured one includes the cost of forming the defect that carries it, which a migration barrier doesn't. Counted instead from the dopant on its site, as we did only afterwards, As's two values are 30 and 33% too low."], "members": [{"member": "H as an interstitial, at charge 0", "note": "For H as an interstitial, at the boundary: in PBEsol, its lowest form has a filled level above the crystal's conduction edge, so the defect's own charge there may not be the cell's. For H as an interstitial, in the perfect crystal: in PBEsol, its lowest form has a filled level above the crystal's conduction edge, so the defect's own charge there may not be the cell's. For H as an interstitial, in the perfect crystal: in r²SCAN and PBEsol, its highest point in any direction has a filled level above the crystal's conduction edge, so the defect's own charge there may not be the cell's.", "r²SCAN": -0.41, "HSE06": -0.41, "DD-PBE0": -0.37, "PBEsol": -0.29}, {"member": "B as an interstitial, or on a site beside an interstitial Si atom, at charge 0", "note": "For B as an interstitial, or on a site beside an interstitial Si atom, at the boundary: in DD-PBE0, the program doubts its electronic state at its lowest form. For B as an interstitial, or on a site beside an interstitial Si atom, in the perfect crystal: in r²SCAN, HSE06, DD-PBE0 and PBEsol, its lowest form has a filled level above the crystal's conduction edge, so the defect's own charge there may not be the cell's. For B as an interstitial, or on a site beside an interstitial Si atom, in the perfect crystal: in DD-PBE0, the program doubts its electronic state at its lowest form.", "r²SCAN": -1.16, "HSE06": -1.19, "DD-PBE0": -1.03, "PBEsol": -0.61}, {"member": "C as an interstitial, or on a site beside an interstitial Si atom, at charge 0", "r²SCAN": -0.95, "HSE06": -0.97, "DD-PBE0": -0.92, "PBEsol": -0.81}, {"member": "N as an interstitial, or on a site beside an interstitial Si atom, at charge 0", "r²SCAN": -0.9, "HSE06": -0.91, "DD-PBE0": -0.85, "PBEsol": -0.72}, {"member": "O as an interstitial, at charge 0", "r²SCAN": -0.82, "HSE06": -0.81, "DD-PBE0": -0.77, "PBEsol": -0.73}, {"member": "F as an interstitial, at charge 0", "note": "For F as an interstitial, in the perfect crystal: in r²SCAN, HSE06, DD-PBE0 and PBEsol, its lowest form has a filled level above the crystal's conduction edge, so the defect's own charge there may not be the cell's. For F as an interstitial, in the perfect crystal: in DD-PBE0, the program doubts its electronic state at its lowest form.", "r²SCAN": -0.64, "HSE06": -0.64, "DD-PBE0": -0.6, "PBEsol": -0.51}, {"member": "Ni as an interstitial, at charge 0", "r²SCAN": -0.3, "HSE06": -0.3, "DD-PBE0": -0.3, "PBEsol": -0.3}, {"member": "Ge as an interstitial, or on a site beside an interstitial Si atom, at charge 0", "r²SCAN": -1.48, "HSE06": -1.46, "DD-PBE0": -1.37, "PBEsol": -1.27}, {"member": "As as an interstitial, or on a site beside an interstitial Si atom, at charge 0", "note": "For As as an interstitial, or on a site beside an interstitial Si atom, at the boundary: in r²SCAN and PBEsol, its highest point along [001] has a filled level above the crystal's conduction edge, so the defect's own charge there may not be the cell's. For As as an interstitial, or on a site beside an interstitial Si atom, at the boundary: in DD-PBE0, the program doubts its electronic state at its highest point along [001].", "r²SCAN": -1.77, "HSE06": -1.77, "DD-PBE0": -1.64, "PBEsol": -1.46}], "agreement": {"margin": 0.05, "all methods": {"on_each_member's_sign": {"agree": 9, "disagree": 0}, "on_each_pair's_order": {"agree": 30, "disagree": 3, "too_close_to_tell": 3}}, "HSE06 against r²SCAN": {"on_each_member's_sign": {"agree": 9, "disagree": 0}, "on_each_pair's_order": {"agree": 35, "disagree": 0, "too_close_to_tell": 1}, "mean_difference": -0.00333, "mean_absolute_difference_as_percent_of_the_mean_size": 1.1, "mean_absolute_difference_in_changes_between_members_as_percent_of_their_mean_size": 3.0}, "DD-PBE0 against r²SCAN": {"on_each_member's_sign": {"agree": 9, "disagree": 0}, "on_each_pair's_order": {"agree": 35, "disagree": 0, "too_close_to_tell": 1}, "mean_difference": 0.0644, "mean_absolute_difference_as_percent_of_the_mean_size": 6.9, "mean_absolute_difference_in_changes_between_members_as_percent_of_their_mean_size": 9.5}, "PBEsol against r²SCAN": {"on_each_member's_sign": {"agree": 9, "disagree": 0}, "on_each_pair's_order": {"agree": 30, "disagree": 3, "too_close_to_tell": 3}, "mean_difference": 0.192, "mean_absolute_difference_as_percent_of_the_mean_size": 20.5, "mean_absolute_difference_in_changes_between_members_as_percent_of_their_mean_size": 30.1}}}, {"quantity": "activation energy of that mover's dilute flux in the easiest direction less the perfect crystal's, in eV (with the segregation energy counted)", "methods_and_checks": ["r²SCAN forms and saddles in the DFT code, from a learned potential's search, with the other methods as single points on those structures, scaled to their own lattices. They're at 0 K, with one defect in a small periodic cell. Each migration barrier counts from the lowest state in its own cell, so a boundary that binds the mover can have a higher one than the crystal and still carry more. A migration barrier leaves out the cost of forming the defect. A charged cell has no correction for its images. DD-PBE0 is a dielectric-dependent hybrid, whose share of exact exchange, 0.085, is one over r²SCAN's electronic permittivity of the host. Too few measurements could be compared to pass or fail our migration barriers in semiconductors. The mean error of r²SCAN was 1.39 eV for 5 activation energies of guests in polycrystalline Si, two of them of one guest (51% of their size, with 4 of ours too low). A dopant's measured one includes the cost of forming the defect that carries it, which a migration barrier doesn't. Counted instead from the dopant on its site, as we did only afterwards, As's two values are 30 and 33% too low."], "members": [{"member": "H as an interstitial, at charge 0", "note": "For H as an interstitial, at the boundary: in PBEsol, its lowest form has a filled level above the crystal's conduction edge, so the defect's own charge there may not be the cell's. For H as an interstitial, in the perfect crystal: in PBEsol, its lowest form has a filled level above the crystal's conduction edge, so the defect's own charge there may not be the cell's. For H as an interstitial, in the perfect crystal: in r²SCAN and PBEsol, its highest point in any direction has a filled level above the crystal's conduction edge, so the defect's own charge there may not be the cell's.", "r²SCAN": -0.42, "HSE06": -0.46, "DD-PBE0": -0.41, "PBEsol": -0.25}, {"member": "B as an interstitial, or on a site beside an interstitial Si atom, at charge 0", "note": "For B as an interstitial, or on a site beside an interstitial Si atom, at the boundary: in DD-PBE0, the program doubts its electronic state at its lowest form. For B as an interstitial, or on a site beside an interstitial Si atom, in the perfect crystal: in r²SCAN, HSE06, DD-PBE0 and PBEsol, its lowest form has a filled level above the crystal's conduction edge, so the defect's own charge there may not be the cell's. For B as an interstitial, or on a site beside an interstitial Si atom, in the perfect crystal: in DD-PBE0, the program doubts its electronic state at its lowest form.", "r²SCAN": -0.38, "HSE06": -0.44, "DD-PBE0": -0.4, "PBEsol": -0.25}, {"member": "C as an interstitial, or on a site beside an interstitial Si atom, at charge 0", "r²SCAN": -0.26, "HSE06": -0.29, "DD-PBE0": -0.29, "PBEsol": -0.13}, {"member": "N as an interstitial, or on a site beside an interstitial Si atom, at charge 0", "r²SCAN": 0.08, "HSE06": 0.08, "DD-PBE0": 0.08, "PBEsol": 0.09}, {"member": "F as an interstitial, at charge 0", "note": "For F as an interstitial, in the perfect crystal: in r²SCAN, HSE06, DD-PBE0 and PBEsol, its lowest form has a filled level above the crystal's conduction edge, so the defect's own charge there may not be the cell's. For F as an interstitial, in the perfect crystal: in DD-PBE0, the program doubts its electronic state at its lowest form.", "r²SCAN": -0.95, "HSE06": -0.92, "DD-PBE0": -0.91, "PBEsol": -0.94}, {"member": "Ni as an interstitial, at charge 0", "r²SCAN": -0.04, "HSE06": -0.08, "DD-PBE0": -0.04, "PBEsol": 0.0}, {"member": "Ge as an interstitial, or on a site beside an interstitial Si atom, at charge 0", "r²SCAN": -1.16, "HSE06": -1.31, "DD-PBE0": -1.15, "PBEsol": -1.11}, {"member": "As as an interstitial, or on a site beside an interstitial Si atom, at charge 0", "note": "For As as an interstitial, or on a site beside an interstitial Si atom, at the boundary: in r²SCAN and PBEsol, its highest point along [001] has a filled level above the crystal's conduction edge, so the defect's own charge there may not be the cell's. For As as an interstitial, or on a site beside an interstitial Si atom, at the boundary: in DD-PBE0, the program doubts its electronic state at its highest point along [001].", "r²SCAN": -1.01, "HSE06": -0.97, "DD-PBE0": -1.03, "PBEsol": -1.22}], "agreement": {"margin": 0.05, "all methods": {"on_each_member's_sign": {"agree": 7, "disagree": 0, "too_close_to_tell": 1}, "on_each_pair's_order": {"agree": 25, "disagree": 1, "too_close_to_tell": 2}}, "HSE06 against r²SCAN": {"on_each_member's_sign": {"agree": 7, "disagree": 0, "too_close_to_tell": 1}, "on_each_pair's_order": {"agree": 26, "disagree": 0, "too_close_to_tell": 2}, "mean_difference": -0.0313, "mean_absolute_difference_as_percent_of_the_mean_size": 9.1, "mean_absolute_difference_in_changes_between_members_as_percent_of_their_mean_size": 12.2}, "DD-PBE0 against r²SCAN": {"on_each_member's_sign": {"agree": 7, "disagree": 0, "too_close_to_tell": 1}, "on_each_pair's_order": {"agree": 27, "disagree": 0, "too_close_to_tell": 1}, "mean_difference": -0.00125, "mean_absolute_difference_as_percent_of_the_mean_size": 3.0, "mean_absolute_difference_in_changes_between_members_as_percent_of_their_mean_size": 4.7}, "PBEsol against r²SCAN": {"on_each_member's_sign": {"agree": 7, "disagree": 0, "too_close_to_tell": 1}, "on_each_pair's_order": {"agree": 26, "disagree": 1, "too_close_to_tell": 1}, "mean_difference": 0.0412, "mean_absolute_difference_as_percent_of_the_mean_size": 17.4, "mean_absolute_difference_in_changes_between_members_as_percent_of_their_mean_size": 23.2}}}]}